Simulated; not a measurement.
{"property": "segregation of a dopant, solute or vacancy to a planar fault", "host": "CdTe", "host_structure": "zinc-blende", "fault": "intrinsic stacking fault on (1 1 1)", "guest": "Zn on a site of Cd, neutral", "series": ["Guests on sites of Cd at the intrinsic stacking fault on (1 1 1) in zinc-blende CdTe"], "definition": "A segregation energy is that of the cell with the guest at a site, less that with it at the reference, 8.1 Å from the fault's middle. A negative one means that the fault binds the guest. The record is for this charge alone, which needn't be the stable one.", "method": "r²SCAN, with plane waves and PAW, in a fixed periodic cell of 120 sites, in which the faults lie 19 Å apart and the guest 16.1 Å from its images. The learned potential PET-MAD, which knows no charge, relaxed 20 starts, with the guest or its neighbours pushed off each site. r²SCAN relaxed every atom, from each ideal site, shaken and without symmetry. The plane waves faded out smoothly about a cutoff of 390 eV, with Gaussian smearing of 0.01 eV, and energies are taken to zero width. The k-mesh was 2×2×1, shifted off Γ. The DFT code's search for lower electronic states ran on each final structure, and included magnetic ones. HSE06 and PBEsol repeated the main sites as single points on r²SCAN's structures, at 300 and 300 eV. The structures were scaled by 0.990 for PBEsol, which brings the pure host to that functional's own volume. There is no spin–orbit coupling, and no vibration or temperature. Neighbours are listed out to 3.46 Å, or to 1.22 times the nearest one's distance if that is more.", "known_errors": "No segregation energy has been checked against a measurement. Wider or longer cells moved ten guests' energies by 0.003 eV (3%) on average, and at most by 0.019. A search with about three times the starts, and harder shakes, changed one of 32 cases drawn at random by over 0.01 eV: an interstitial H, by 0.08. None of those guests had a lone pair.", "segregation_energy_on_the_site_nearest_the_fault's_middle_eV": {"r2SCAN": 0.011, "HSE06": 0.009, "PBEsol": 0.011}, "agreement": "A method is within 0.01 of zero, so the sign is unsure. They span 0.002, or 19% of their mean size.", "lowest_site_near_the_fault": {"height_ang": 4.27, "segregation_energy_eV": {"r2SCAN": 0.002, "HSE06": 0.002, "PBEsol": 0.002}}, "sites": [{"height_ang": 0.48, "segregation_energy_eV": {"r2SCAN": 0.011, "HSE06": 0.009, "PBEsol": 0.011}, "r2SCAN": {"without_the_guest": {"stacking": "hexagonal", "neighbours_ang": "4 Te at 2.842", "bader_charge_e": 0.63}, "neighbours_ang": "3 Te at 2.684, 1 Te at 2.688", "move_off_the_site_ang": 0.0, "bader_charge_e": 0.64, "gap_on_a_mesh_that_misses_the_band_edges_eV": 2.14}}, {"height_ang": -3.32, "segregation_energy_eV": {"r2SCAN": 0.011, "HSE06": 0.009, "PBEsol": 0.011}, "r2SCAN": {"without_the_guest": {"stacking": "hexagonal", "neighbours_ang": "4 Te at 2.842", "bader_charge_e": 0.62}, "neighbours_ang": "3 Te at 2.684, 1 Te at 2.690", "move_off_the_site_ang": 0.0, "bader_charge_e": 0.63, "gap_on_a_mesh_that_misses_the_band_edges_eV": 2.13}}, {"height_ang": 4.27, "segregation_energy_eV": {"r2SCAN": 0.002, "HSE06": 0.002, "PBEsol": 0.002}, "r2SCAN": {"without_the_guest": {"stacking": "cubic", "neighbours_ang": "4 Te at 2.840", "bader_charge_e": 0.62}, "neighbours_ang": "4 Te at 2.682", "move_off_the_site_ang": 0.0, "bader_charge_e": 0.63, "gap_on_a_mesh_that_misses_the_band_edges_eV": 2.14}}, {"height_ang": -7.11, "segregation_energy_eV": {"r2SCAN": 0.002}, "r2SCAN": {"without_the_guest": {"stacking": "cubic", "neighbours_ang": "4 Te at 2.839", "bader_charge_e": 0.62}, "neighbours_ang": "4 Te at 2.683", "move_off_the_site_ang": 0.0, "bader_charge_e": 0.63, "gap_on_a_mesh_that_misses_the_band_edges_eV": 2.12}}, {"height_ang": 8.05, "role": "the reference", "stands_at_eV": 0.0, "r2SCAN": {"without_the_guest": {"stacking": "cubic", "neighbours_ang": "4 Te at 2.839", "bader_charge_e": 0.62}, "neighbours_ang": "4 Te at 2.682", "move_off_the_site_ang": 0.0, "bader_charge_e": 0.63, "gap_on_a_mesh_that_misses_the_band_edges_eV": 2.13}}], "change_in_the_fault's_energy_for_each_percent_of_those_sites_mJ_per_m2": {"about": "It's an estimate for dilute guests spread at random, with no segregation. One part sums the energies on the 3 atomic planes of Cd nearest the fault, and is uncertain by about 0.1, from the reference alone. The other is from the fault's own stress, as each per cent changes the lattice by −0.069%, taken as alike along all axes.", "r2SCAN": 0.1, "its_parts": {"from_the_sites": 0.2, "from_the_lattice": -0.1}}, "relaxation_volume_at_the_reference_from_the_cell's_pressure_r2SCAN_ang3": -14.7, "clean_fault_r2SCAN": {"energy_mJ_per_m2": 9.3, "expansion_along_the_normal_ang": 0.017, "volume_for_each_site_ang3": 35.28}, "perfect_crystal_r2SCAN": {"space_group": "F-43m (216)", "unstrained_cell_to_which_the_indices_refer": {"a_ang": 6.558, "b_ang": 6.558, "c_ang": 6.558, "alpha": 90.0, "beta": 90.0, "gamma": 90.0}, "bulk_modulus_at_fixed_shape_and_sites_GPa": 40, "unstrained_gap_eV": 1.17}, "structures_r2SCAN": {"about": "The atoms are those nearest the guest, in Å from it, with z along the fault's normal.", "cell_ang": [[13.911, -8.031, 0.0], [0.0, 16.063, 0.0], [0.0, 0.0, 18.946]], "at_a_height_of_0.48_ang": ["Zn 0.000 0.000 0.000", "Te -2.189 -1.266 -0.896", "Te 0.003 2.529 -0.896", "Te 2.192 -1.265 -0.896", "Te 0.003 -0.001 2.688", "Cd -4.586 0.003 0.000", "Cd -2.295 3.970 0.000", "Cd 2.301 3.970 0.001", "Cd -2.288 -3.977 0.000", "Cd -2.291 -1.325 -3.750", "Cd -2.288 -1.323 3.753", "Cd 0.002 2.646 -3.750", "Cd 0.002 2.644 3.753", "Cd 4.590 0.002 -0.001", "Cd 2.293 -3.976 -0.001", "Cd 2.297 -1.325 -3.749", "Cd 2.294 -1.324 3.752", "Te 0.003 -0.002 -4.765"], "at_the_reference": ["Zn 0.000 0.000 0.000", "Te 0.001 -0.001 2.681", "Te 2.192 1.264 -0.890", "Te -2.191 1.264 -0.890", "Te 0.001 -2.531 -0.890", "Cd 2.293 1.322 -3.739", "Cd -2.291 1.322 -3.740", "Cd 0.000 -2.648 -3.739", "Cd -2.291 -1.324 3.743", "Cd 0.000 2.645 3.743", "Cd 2.292 -1.324 3.743", "Cd -4.589 -0.001 -0.001", "Cd -2.294 3.974 -0.001", "Cd 2.295 3.975 -0.001", "Cd 4.590 -0.002 -0.001", "Cd -2.294 -3.975 -0.002", "Cd 2.295 -3.976 -0.001"]}, "run_times": ["r²SCAN relaxation of the perfect crystal, in the DFT code (2 atoms): 9 s on 8 vCPUs (AMD EPYC).", "r²SCAN relaxation of a fault, with single points of it and of the perfect crystal, in the DFT code (10 atoms): 30 s on 16 vCPUs (AMD EPYC).", "a search of a guest's sites and forms on the learned potential PET-MAD (120 atoms): 69 s on 16 vCPUs (AMD EPYC).", "r²SCAN runs of the wide cell without a guest, in the DFT code, 2 runs (120 atoms): 59 to 125 s each on 16 vCPUs (AMD EPYC, Intel Xeon).", "r²SCAN relaxation and single point of a guest at one site, in the DFT code, 5 runs (120 atoms): 375 to 905 s each on 16 vCPUs (Intel Xeon, Intel Xeon 6975P-C).", "HSE06 single points on r²SCAN's structures, in the DFT code (120 atoms): 86 s on one H100.", "PBEsol search for the perfect crystal's volume, in the DFT code (2 atoms): 4 s on 8 vCPUs (AMD EPYC).", "PBEsol single points on r²SCAN's structures, in the DFT code, 4 runs (120 atoms): 113 to 266 s each on 16 vCPUs (AMD EPYC 9755, Intel Xeon, Intel Xeon 6975P-C)."]}